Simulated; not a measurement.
{"series": "The size of Cd on a site of Ga in crystals with a gap, at the charge -1", "what_changes": "the host", "about": "These values are gathered from the members' own records, and the series may have further members that aren't given here. A pair of members is compared in the methods that have both. The methods disagree on it if two put it in opposite orders, each by more than any stated margin, and it's otherwise too close to tell if one is within that margin. Signs are counted likewise. A percentage is null where the mean size is within the margin. Agreement between methods doesn't show that they're right.", "quantities": [{"quantity": "the relaxation volume with the Fermi level tied to the valence band's edge, in Å³", "methods_and_checks": ["Plane-wave PAW DFT, from supercells' stresses, with each method on its own lattice. Against measurements, and as a share of their mean size, HSE06 missed the volumes of 12 dopants in Si, Ge, GaAs and diamond by 20% on average, the pressure shifts of 16 levels in Si, Ge, GaAs and InP by 19%, and the traceless dipoles of 6 defects in Si and diamond by 26%, with every clear sign right. Most of those levels' shifts are largely the band's own. No other host was checked, and so no oxide or nitride."], "members": [{"member": "In0.5Ga0.5As ordered in (001) planes", "HSE06": 10.1, "DD-r²SCAN": 10.0, "r²SCAN": 9.8}, {"member": "wurtzite GaN", "HSE06": 8.7, "DD-r²SCAN": 8.6, "r²SCAN": 8.5}, {"member": "zinc-blende GaAs", "HSE06": 9.6, "DD-r²SCAN": 9.6, "r²SCAN": 9.4}, {"member": "zinc-blende GaP", "HSE06": 8.8, "DD-r²SCAN": 8.8, "r²SCAN": 8.7}, {"member": "β-Ga2O3", "HSE06": 11.7, "DD-r²SCAN": 11.3, "r²SCAN": 11.6}], "agreement": {"margin": 0.7, "all methods": {"on_each_member's_sign": {"agree": 5, "disagree": 0}, "on_each_pair's_order": {"agree": 7, "disagree": 0, "too_close_to_tell": 3}}, "DD-r²SCAN against HSE06": {"on_each_member's_sign": {"agree": 5, "disagree": 0}, "on_each_pair's_order": {"agree": 8, "disagree": 0, "too_close_to_tell": 2}, "mean_difference": -0.12, "mean_absolute_difference_as_percent_of_the_mean_size": 1.2, "mean_absolute_difference_in_changes_between_members_as_percent_of_their_mean_size": 12.3}, "r²SCAN against HSE06": {"on_each_member's_sign": {"agree": 5, "disagree": 0}, "on_each_pair's_order": {"agree": 7, "disagree": 0, "too_close_to_tell": 3}, "mean_difference": -0.18, "mean_absolute_difference_as_percent_of_the_mean_size": 1.8, "mean_absolute_difference_in_changes_between_members_as_percent_of_their_mean_size": 6.8}}}]}